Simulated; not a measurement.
{"property": "migration barrier, by several methods", "host": "InP", "host_structure": "zinc-blende", "defect": "interstitial Hf", "charge": 4, "unpaired_electrons": 0, "definition": "The highest point of the lowest path that was found on which the guest can travel without end in at least one direction, counted from the defect's lowest form (a form is a relaxed local minimum), at a fixed charge and spin. As for diffusion in equilibrium, the path needn't pass through that form, though a guest that starts there has to get out of it first. The guest may take a host atom's site while that atom stays beside it (within 3.3 Å for the lowest form, unless the path has a lower one, and about 4.7 Å on the way, or 0.3 Å more in the larger cell). It leaves out the energy to form the defect, and any trapping at others. That path is r²SCAN's, for travel in all three dimensions. A rough first look in r²SCAN tried the charges +4, +3, +2, +1 and 0. This one was taken as the lowest of those over part of the gap. It needn't be the stable one at a given Fermi level.", "in_every_method": "The structures are r²SCAN's, in fixed supercells on the host's r²SCAN lattice, and the other methods' values are at those. A method shares the doubts of those that it builds on. There is no zero-point, thermal or spin–orbit term, and the two functionals have no added dispersion term. The values are for supercells with no spin polarisation, and a state with opposite moments on two parts of the defect can be lower. A charged cell has a uniform background, and no correction, which would nearly cancel in a barrier.", "check_against_measurements": "The measured barriers were of guests and vacancies, mostly in silicon, all under 2.1 eV, and none of a halogen. RPA+ and CCSD(T) came no nearer than r²SCAN. The search can miss a lower form or path, which no later method would mend, and a measured barrier can include trapping or be along a harder direction.", "methods": [{"method": "r²SCAN", "program": "dft", "how": "Plane-wave PAW DFT, on the host's r²SCAN lattice, with the supercell fixed and all atoms free. Forms were relaxed from many starts and joined by climbing-image elastic bands, in r²SCAN at 420 eV, in 64 sites with 2×2×2 k-points. The search then went on from its low forms and hops in 216 sites with one mean-value k-point. In all it took 55 relaxations and 31 bands in r²SCAN. r²SCAN's barrier is from single points on the deciding structures, at 520 eV with 2×2×2 k-points. Those runs were made earlier, and aren't among the times below.", "known_error": "It missed 20 measured barriers in covalent semiconductors by 0.11 eV on average (at worst 0.75 too low).", "barrier_eV": 2.47}, {"method": "HSE06", "program": "dft", "how": "r²SCAN's value, plus the change from r²SCAN to HSE06 in self-consistent single points, in 64 sites at 520 eV with 2×2×2 k-points.", "known_error": "It missed 20 measured barriers in covalent semiconductors by 0.14 eV on average (at worst 0.76 too low).", "barrier_eV": 2.55}, {"method": "RPA+ on r²SCAN's orbitals", "program": "dft", "how": "r²SCAN's value, plus the change from r²SCAN to exact exchange with random-phase correlation and a local short-range correction, evaluated once on r²SCAN's orbitals. That is for the whole cell of 64 sites at 500 eV, without the cores' correlation, at the one k-point (½, ½, 0).", "known_error": "It missed 19 measured barriers in covalent semiconductors by 0.11 eV on average (at worst 0.78 too low). Another k-point moved its change by up to 0.24 eV in a test with a small gap, and by 0.03 or less in four others.", "barrier_eV": 2.5, "each_run_with_its_scf": ["23.0 minutes on 32 vCPUs, with 21 GiB", "26.4 minutes on 32 vCPUs, with 20 GiB"]}, {"method": "RPA+ on HSE06's orbitals", "program": "dft", "how": "HSE06's value, plus the change from HSE06 to exact exchange with random-phase correlation and a local short-range correction, evaluated once on HSE06's orbitals. That is for the whole cell of 64 sites at 500 eV, without the cores' correlation, at the one k-point (½, ½, 0).", "known_error": "It missed 20 measured barriers in covalent semiconductors by 0.11 eV on average (at worst 0.77 too low). Other k-points moved its change by up to 0.05 eV in five hops in Si and Ge.", "barrier_eV": 2.51, "each_run_with_its_scf": ["26.1 minutes on 32 vCPUs, with 28 GiB", "22.3 minutes on 32 vCPUs, with 28 GiB"]}, {"method": "CCSD(T) embedded in RPA+", "program": "dft", "how": "The value in RPA+ on HSE06's orbitals, plus the change when coupled cluster with singles, doubles and perturbative triples replaces it for 54 electrons on and around 1 Hf and 4 P, in the same cell and at the same k-point. It keeps about 8 to 11 virtual natural orbitals for each occupied one, with an MP2 correction for more. The rest of the crystal stays in RPA+.", "known_error": "It missed 20 measured barriers in covalent semiconductors by 0.11 eV on average (at worst 0.73 too low). A larger region or more virtual orbitals moved it by up to 0.03 eV in five simple closed-shell hops.", "barrier_eV": 2.55, "each_run_with_its_scf_and_rpa": ["59.8 minutes on 32 vCPUs, with 42 GiB", "58.0 minutes on 32 vCPUs, with 42 GiB"]}], "warnings_in_those_runs": {"correlation_precision": "With these settings, the correlated method runs partly below double precision."}, "structures": {"about": "r²SCAN's places in the smaller cell, in Å, of the atoms near the change, at the minimum and then at the saddle, where like atoms are paired by nearness. The saddle needn't lie beside the minimum, so the arrows needn't show a single hop, and an atom's periodic image may be nearer to the guest than the place that is shown. A star marks CCSD(T)'s region.", "unit_cell_ang": [[5.907, 0.0, 0.0], [0.0, 5.907, 0.0], [0.0, 0.0, 5.907]], "supercell_ang": [[0.0, 0.0, 11.814], [11.814, 0.0, 0.0], [0.0, 11.814, 0.0]], "atoms": ["Hf* 0.00 0.00 0.00 → 0.72 -0.72 0.72", "P* 1.44 1.44 1.44 → 1.49 1.48 1.49", "P* -1.44 -1.44 1.44 → -1.48 -1.49 1.49", "P* 1.44 -1.44 -1.44 → 1.49 -1.49 -1.48", "P* -1.44 1.44 -1.44 → -1.44 1.44 -1.44", "In 0.00 -3.19 0.00 → -0.13 -3.40 -0.13", "In 3.19 0.00 0.00 → 3.40 0.13 -0.13", "In 0.00 0.00 3.20 → -0.14 0.13 3.40", "In 0.00 0.00 -3.19 → -0.04 0.04 -3.02", "In 0.00 3.19 0.00 → -0.04 3.03 -0.03", "In -3.20 0.00 0.00 → -3.03 0.04 -0.03"]}, "run_times": ["r²SCAN single point, in the DFT code, 2 runs (65 atoms): 21 to 22 s each on 16 vCPUs (AMD EPYC).", "HSE06 single point, in the DFT code, 2 runs (65 atoms): 143 to 161 s each on 16 vCPUs (AMD EPYC).", "RPA+ single point on r²SCAN's orbitals, in the DFT code, 2 runs (65 atoms): 1,380 to 1,585 s each on 32 vCPUs (AMD EPYC).", "RPA+ single point on HSE06's orbitals, in the DFT code, 2 runs (65 atoms): 1,342 to 1,570 s each on 32 vCPUs (AMD EPYC).", "CCSD(T) within RPA+ single point on HSE06's orbitals, in the DFT code, 2 runs (65 atoms): 3,482 to 3,591 s each on 32 vCPUs (AMD EPYC)."]}